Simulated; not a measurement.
{"formula": "LaPt2Al4", "space_group": "Pnma", "property": "plasma frequency and Fermi velocity", "method": {"name": "r²SCAN", "program": "The DFT code and BoltzTraP2 26.3.1", "known_error": "In our tests on 28 metals, its plasma frequencies missed the measured ones by 13% in the median and were mostly too high, most of all in the magnets Fe and FeSn, at 1.7 and 2.6 times the measured."}, "notes": ["BoltzTraP2 interpolated the bands from 1310 irreducible k-points. The sums over the Fermi surface are at 300 K, without spin–orbit coupling. The plasma frequency is Drude's, unscreened. All electrons are taken to have one mean free path λ, which isn't calculated. Correlations that make electrons heavier are left out."], "structure": {"cell": {"a": 17.334, "b": 4.229, "c": 7.157}, "sites": [["La", "4c", 0.1157, 0.25, 0.0133], ["Pt", "4c", 0.2346, 0.25, 0.5461], ["Pt", "4c", 0.4622, 0.25, 0.8294], ["Al", "4c", 0.0948, 0.25, 0.4969], ["Al", "4c", 0.2968, 0.25, 0.2325], ["Al", "4c", 0.3105, 0.25, 0.8484], ["Al", "4c", 0.4584, 0.25, 0.2111]], "relaxed_in": "r²SCAN", "starting_structure": "a guess, made by putting other elements into another crystal's structure, and relaxing or resizing it with learned potentials"}, "values": {"plasma_frequency_eV": 3.6, "rms_fermi_velocity_1e5_m_per_s": 5.14, "resistivity_times_mean_free_path_1e-16_ohm_m2": 20.6, "lowest_plasma_frequency_eV": 2.46, "highest_plasma_frequency_eV": 5.1, "resistivity_times_mean_free_path_along_best_axis_1e-16_ohm_m2": 11.1, "resistivity_times_mean_free_path_along_worst_axis_1e-16_ohm_m2": 38.2}, "ground_state": {"method": "r²SCAN", "program": "dft", "energy_above_hull_meV_per_atom": 0, "magnetic_order": "none"}, "notes_on_the_results": {"notes": ["The plasma frequency is 5.10 eV along b, 2.62 along a and 2.46 along c, with a root mean square of 3.60. On their own k-mesh, these sums have 0.35 states per eV and atom at the Fermi level.", "The resistivity times λ is 11.1 × 10⁻¹⁶ Ω m² along b, 34.6 along a and 38.2 along c, with a harmonic mean of 20.6."]}, "run_times": {"this_property": ["r²SCAN single point with band energies, 10 runs (28 atoms, 100 k-points): from 24 s (bands at 36 k-points) to 92 s (bands at 655 k-points) on 16 vCPUs (AMD EPYC), summing to 11 min.", "BoltzTraP2, band interpolation and Boltzmann transport, 5 runs (28 atoms, 14 bands): from 2 s (36 irreducible k-points) to 12 s (1,310 irreducible k-points) on 4 vCPUs (Intel Xeon), summing to 24 s.", "Together these used 2.9 vCPU-hours."]}}